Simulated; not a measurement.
{"material": "P-4m2 AlGaAs₂(100) [zincblende (110)] on I-42m Cu₂ZnSiTe₄(001)", "family": "junctions of semiconductors and insulators", "design": {"substrate": "Cu2ZnSiTe4", "film": "AlGaAs2", "fit": 1}, "method": "One abrupt interface between two stoichiometric slabs in vacuum, at 0 K, with the film strained to the substrate. Indices are on the axes of each space group's standard setting. Each crystal was relaxed beforehand in r²SCAN+rVV10 in VASP. The learned potential PET-MAD ranked its faces and endings, and with D3 chose the arrangement, and but for magnetic metals and some other magnets set the film's thinning and inner displacements and each slab's far face, which DFT holds as they are. r²SCAN+rVV10 in our DFT code (PAW, 480 eV, dipole correction) relaxed up to 6 Å on each side of the interface, and the same atoms of each slab alone, for up to three pairs of endings. The values are those of the pair with the highest work of separation less the cost of its two cuts, which is the potential's less what the bare slabs gain in DFT. Band edges are those of the unstrained bulk crystals in HSE06, plus any spin–orbit shift from r²SCAN in VASP, lined up by the atoms' potentials in each slab's middle, and followed to the interface along any field there.", "check_against_measurements": {"summary": "The valence offsets were compared with published measurements on 103 pairs, whatever face was measured, and the conduction offsets on 40, many of them derived from measured gaps. They were 0.91 and 0.93 eV off (root mean square). Half of the valence offsets were within 0.38 eV, but 19 missed by over 1 eV, and the worst by 3.9 eV. Sorted afterwards, those with a face that is said to be made neutral by a partly filled plane, or with a warning of a field, did no better than predicting no change, and those with a gap of over 6 eV were about 1.2 eV off. The work and the dipole are unchecked. About a fifth of the library was added after this comparison: most of its magnets, ordered alloys and semimetals, every crystal of over 24 atoms, and those with Pr, Nd or a noble gas.", "properties": {"valence offset": {"bar": "missed, with a mean error in a change of 0.92 eV, against a bar of 0.35 and 1.76 for predicting no change", "least_change_taken_as_resolved": "0.95 eV"}, "conduction offset": {"bar": "missed, with a mean error in a change of 0.70 eV, against a bar of 0.35 and 1.42 for predicting no change", "least_change_taken_as_resolved": "0.95 eV"}}}, "warnings": ["Under this face, AlGaAs₂'s ordered cell has planes with unlike shares of Ga and Al, where a random alloy's are alike. So its bare levels and the values belong to this ordering and ending, and needn't be the alloy's.", "AlGaAs₂ is a small ordered cell, which stands for a crystal whose mixed atoms are usually disordered. Its gap and band edges may differ from a random one's by a few tenths of an eV.", "Nothing tests how far the two crystals would react in time, or whether this interface could be grown. Other faces, endings or oxygen contents can give very different values."], "caution": "Some of these results are doubtful; see the notes after them.", "substrate": {"formula": "Cu2ZnSiTe4", "space_group": "I-42m", "lattice_lengths_A": [5.952, 5.952, 11.845], "face": "(001)", "cells_in_the_ending": 1, "outer_planes_before_relaxing": "Cu, Te₂ at 1.4 Å, ZnSi at 3.0 Å (the cut goes through a plane of Cu₂, and leaves it partly filled, with Cu)", "on_the_relaxed_bare_face": "each element's outermost atom lies at a depth of 0.0 Å for Cu, 0.2 Å for Te, 1.7 Å for Zn and 1.8 Å for Si", "hse06_gap_eV": 0.88, "r2scan_rvv10_gap_without_spin_orbit_coupling_eV": 0.5, "spin_orbit_coupling_included": true, "bare_ionisation_energy_eV": 4.71, "bare_electron_affinity_eV": 3.83}, "film": {"formula": "AlGaAs2", "space_group": "P-4m2", "lattice_lengths_A": [3.996, 3.996, 5.672], "face": "(100)", "cells_in_the_ending": 1, "outer_planes_before_relaxing": "AlAs, GaAs at 2.0 Å", "on_the_relaxed_bare_face": "each element's outermost atom lies at a depth of 0.0 Å for As, 0.7 Å for Al and 2.1 Å for Ga", "note": "The lattice lengths are the unstrained crystal's, and the bare levels the strained film's.", "hse06_gap_eV": 1.75, "r2scan_rvv10_gap_without_spin_orbit_coupling_eV": 1.46, "spin_orbit_coupling_included": true, "bare_ionisation_energy_eV": 5.51, "bare_electron_affinity_eV": 3.76}, "fit": "3 cells of AlGaAs₂(100) on 2 of Cu₂ZnSiTe₄(001), with [001] along [100], in 70.9 Å² and 136 atoms; the film is strained by +4.9% and −0.7% in the plane and −1.6% along its normal", "values": {"valence_offset_eV": -0.76, "conduction_offset_eV": 0.12, "work_of_separation_J_per_m2": 0.51, "shortest_distance_across_A": 2.33, "interface_dipole_eV": 0.04, "alignment": "between types I and II, as the two conduction edges are nearly level"}, "standard_errors": {}, "definitions": {"valence_offset_eV": "The film's valence edge less the substrate's.", "conduction_offset_eV": "The film's conduction edge less the substrate's.", "work_of_separation_J_per_m2": "The energy to part the interface into two relaxed slabs, with the film still strained.", "shortest_distance_across_A": "The shortest distance between an atom of the substrate and one of the film.", "interface_dipole_eV": "How far joining raises the film's levels against the substrate's, from where a common vacuum level puts them."}, "search": ["the learned potential PET-MAD, with D3's dispersion, relaxed 30 placings of 2 pairs of endings, and has a work of separation of 0.52 J/m² for this one", "Cu₂ZnSiTe₄ ends, before relaxing and in one cell of its face, in Cu, Te₂ at 1.4 Å, ZnSi at 3.0 Å (the cut goes through a plane of Cu₂, and leaves it partly filled, with Cu)", "AlGaAs₂ ends, before relaxing and in one cell of its face, in AlAs, GaAs at 2.0 Å", "AlGaAs₂'s indices are on its ordered cell's axes, and its (100) is the (110) face of its parent zincblende"], "other_endings": ["in the same DFT with AlGaAs₂ ending in GaAs, AlAs at 2.0 Å, which ranks 0.08 J/m² behind: valence offset −1.26 eV, conduction offset −0.39 eV, dipole −0.37 eV and work of separation 0.43 J/m², with a bare ionisation energy of 5.59 eV for AlGaAs₂ and As–Cu nearest across (its joined cell's furthest atom, of Ga, moved 0.62 Å; less sure, for a rearranged bare slab)"], "bonding": "shortest distance across 2.33 Å (As–Cu, the film's atom first); contacts within 1.17 times their covalent radii and 0.7 Å of both atoms' shortest: As–Cu 2.8 per nm² at 2.33–2.40 Å, Al–Cu 1.4 per nm² at 2.56 Å", "structure": {"cell_A": [[5.952, 0.0, 0.0], [0.0, 11.904, 0.0], [0.0, 0.0, 60.48]], "symbols": "Cu Te Te Zn Si Te Te Cu Cu Te Te Zn Si Te Te Cu Cu Te Te Zn Si Te Te Cu Cu Te Te Zn Si Te Te Cu Cu Te Te Zn Si Te Te Cu Cu Te Te Zn Si Te Te Cu Cu Te Te Zn Si Te Te Cu Cu Te Te Zn Si Te Te Cu Ga As Al As Ga As Al As Ga As Al As Ga As Al As Ga As Al As Ga As Al As Ga As Al As Ga As Al As Ga As Al As Ga As Al As Ga As Al As Ga As Al As Ga As Al As Ga As Al As Ga As Al As Ga As Al As Ga As Al As Ga As Al As", "substrate_atoms": 64, "positions_from_the_learned_potential_A": [[2.96, 5.99, 7.34], [1.22, 4.36, 7.48], [4.75, 1.61, 7.48], [2.97, 2.97, 8.98], [5.95, 5.95, 9.05], [4.49, 4.51, 10.58], [1.46, 1.44, 10.58], [5.95, 2.98, 12.01], [2.98, 5.95, 12.01], [4.42, 1.54, 13.43], [1.54, 4.42, 13.43], [5.95, 5.95, 14.97], [2.98, 2.98, 14.97], [1.54, 1.54, 16.51], [4.42, 4.42, 16.51], [2.98, 5.95, 17.93], [5.95, 2.98, 17.93], [1.44, 4.51, 19.36], [4.51, 1.44, 19.36], [2.98, 2.98, 20.89], [5.95, 5.95, 20.89], [4.51, 4.51, 22.43], [1.44, 1.44, 22.43], [5.95, 2.98, 23.85], [2.98, 5.95, 23.85], [4.46, 1.52, 25.32], [1.5, 4.41, 25.32], [5.91, 11.8, 26.93], [3.02, 2.99, 26.83], [1.69, 1.4, 28.4], [4.15, 4.62, 28.38], [5.82, 2.97, 29.11], [2.96, 0.04, 7.34], [1.22, 10.31, 7.48], [4.75, 7.56, 7.48], [2.97, 8.92, 8.98], [5.95, 11.9, 9.05], [4.49, 10.47, 10.58], [1.46, 7.39, 10.58], [5.95, 8.93, 12.01], [2.98, 11.9, 12.01], [4.42, 7.49, 13.43], [1.54, 10.37, 13.43], [5.95, 11.9, 14.97], [2.98, 8.93, 14.97], [1.54, 7.49, 16.51], [4.42, 10.37, 16.51], [2.98, 11.9, 17.93], [5.95, 8.93, 17.93], [1.44, 10.46, 19.36], [4.51, 7.39, 19.36], [2.98, 8.93, 20.89], [5.95, 11.9, 20.89], [4.51, 10.46, 22.43], [1.44, 7.39, 22.43], [5.95, 8.93, 23.85], [2.98, 11.9, 23.85], [4.44, 7.48, 25.25], [1.51, 10.39, 25.26], [5.93, 5.97, 26.89], [3.01, 8.96, 26.73], [1.7, 7.48, 28.29], [4.24, 10.38, 28.39], [0.27, 9.17, 29.48], [4.33, 10.73, 52.45], [3.14, 0.81, 53.14], [1.79, 0.81, 51.07], [0.31, 10.73, 50.97], [4.74, 10.74, 49.0], [3.24, 0.82, 49.03], [1.77, 0.82, 47.05], [0.3, 10.73, 47.05], [4.75, 10.75, 45.08], [3.26, 0.83, 45.08], [1.77, 0.82, 43.11], [0.3, 10.73, 43.11], [4.75, 10.75, 41.15], [3.26, 0.83, 41.15], [1.77, 0.82, 39.18], [0.3, 10.73, 39.18], [4.75, 10.75, 37.21], [3.26, 0.83, 37.21], [1.78, 0.81, 35.23], [0.29, 10.75, 35.23], [4.79, 10.74, 33.22], [3.31, 0.81, 33.24], [1.7, 0.9, 31.4], [0.35, 10.78, 31.25], [4.33, 2.79, 52.45], [3.14, 4.78, 53.14], [1.79, 4.78, 51.07], [0.31, 2.8, 50.97], [4.74, 2.8, 49.0], [3.24, 4.78, 49.03], [1.77, 4.78, 47.05], [0.3, 2.8, 47.05], [4.75, 2.81, 45.08], [3.26, 4.8, 45.08], [1.77, 4.78, 43.11], [0.3, 2.8, 43.11], [4.75, 2.81, 41.15], [3.26, 4.8, 41.15], [1.77, 4.78, 39.18], [0.3, 2.8, 39.18], [4.75, 2.81, 37.21], [3.26, 4.8, 37.21], [1.75, 4.8, 35.28], [0.3, 2.81, 35.27], [4.72, 2.81, 33.34], [3.28, 4.81, 33.32], [1.42, 4.88, 31.78], [0.24, 2.82, 31.41], [4.33, 6.76, 52.45], [3.14, 8.74, 53.14], [1.79, 8.75, 51.07], [0.31, 6.76, 50.97], [4.74, 6.77, 49.0], [3.24, 8.75, 49.03], [1.77, 8.75, 47.05], [0.3, 6.77, 47.05], [4.75, 6.78, 45.08], [3.26, 8.77, 45.08], [1.77, 8.75, 43.11], [0.3, 6.77, 43.11], [4.75, 6.78, 41.15], [3.26, 8.77, 41.15], [1.77, 8.75, 39.18], [0.3, 6.77, 39.18], [4.75, 6.78, 37.21], [3.26, 8.77, 37.21], [1.79, 8.78, 35.24], [0.31, 6.79, 35.27], [4.77, 6.76, 33.32], [3.32, 8.75, 33.26], [1.49, 8.69, 31.68], [0.05, 6.79, 31.2]], "relaxed_positions_A": [[2.96, 5.99, 7.34], [1.22, 4.36, 7.48], [4.75, 1.61, 7.48], [2.97, 2.97, 8.98], [5.95, 5.95, 9.05], [4.49, 4.51, 10.58], [1.46, 1.44, 10.58], [5.95, 2.98, 12.01], [2.98, 5.95, 12.01], [4.42, 1.54, 13.43], [1.54, 4.42, 13.43], [5.95, 5.95, 14.97], [2.98, 2.98, 14.97], [1.54, 1.54, 16.51], [4.42, 4.42, 16.51], [2.98, 5.95, 17.93], [5.95, 2.98, 17.93], [1.44, 4.51, 19.36], [4.51, 1.44, 19.36], [2.98, 2.98, 20.89], [5.95, 5.95, 20.89], [4.51, 4.51, 22.43], [1.44, 1.44, 22.43], [5.95, 2.98, 23.85], [2.98, 5.95, 23.85], [4.45, 1.52, 25.31], [1.5, 4.41, 25.31], [5.89, 11.8, 26.9], [3.01, 2.99, 26.82], [1.67, 1.4, 28.39], [4.17, 4.59, 28.39], [5.82, 2.95, 29.13], [2.96, 0.04, 7.34], [1.22, 10.31, 7.48], [4.75, 7.56, 7.48], [2.97, 8.92, 8.98], [5.95, 11.9, 9.05], [4.49, 10.47, 10.58], [1.46, 7.39, 10.58], [5.95, 8.93, 12.01], [2.98, 11.9, 12.01], [4.42, 7.49, 13.43], [1.54, 10.37, 13.43], [5.95, 11.9, 14.97], [2.98, 8.93, 14.97], [1.54, 7.49, 16.51], [4.42, 10.37, 16.51], [2.98, 11.9, 17.93], [5.95, 8.93, 17.93], [1.44, 10.46, 19.36], [4.51, 7.39, 19.36], [2.98, 8.93, 20.89], [5.95, 11.9, 20.89], [4.51, 10.46, 22.43], [1.44, 7.39, 22.43], [5.95, 8.93, 23.85], [2.98, 11.9, 23.85], [4.44, 7.48, 25.25], [1.5, 10.39, 25.25], [5.92, 5.98, 26.89], [2.99, 8.96, 26.72], [1.69, 7.49, 28.32], [4.23, 10.39, 28.39], [0.27, 9.22, 29.44], [4.35, 10.73, 52.46], [3.16, 0.81, 53.15], [1.81, 0.81, 51.08], [0.33, 10.73, 50.98], [4.76, 10.73, 49.01], [3.26, 0.81, 49.04], [1.79, 0.81, 47.06], [0.32, 10.73, 47.06], [4.77, 10.75, 45.09], [3.28, 0.83, 45.09], [1.79, 0.81, 43.13], [0.32, 10.73, 43.13], [4.77, 10.75, 41.16], [3.28, 0.83, 41.16], [1.79, 0.81, 39.19], [0.32, 10.73, 39.19], [4.77, 10.75, 37.23], [3.28, 0.83, 37.23], [1.79, 0.81, 35.22], [0.29, 10.74, 35.23], [4.81, 10.74, 33.21], [3.33, 0.81, 33.23], [1.71, 0.89, 31.39], [0.36, 10.78, 31.26], [4.35, 2.79, 52.46], [3.16, 4.77, 53.15], [1.81, 4.78, 51.08], [0.33, 2.79, 50.98], [4.76, 2.8, 49.01], [3.26, 4.78, 49.04], [1.79, 4.78, 47.06], [0.32, 2.8, 47.06], [4.77, 2.81, 45.09], [3.28, 4.8, 45.09], [1.79, 4.78, 43.13], [0.32, 2.8, 43.13], [4.77, 2.81, 41.16], [3.28, 4.8, 41.16], [1.79, 4.78, 39.19], [0.32, 2.8, 39.19], [4.77, 2.81, 37.23], [3.28, 4.8, 37.23], [1.77, 4.8, 35.29], [0.31, 2.8, 35.29], [4.74, 2.81, 33.35], [3.29, 4.81, 33.33], [1.42, 4.88, 31.79], [0.26, 2.82, 31.42], [4.35, 6.76, 52.46], [3.16, 8.74, 53.15], [1.81, 8.75, 51.08], [0.33, 6.76, 50.98], [4.76, 6.77, 49.01], [3.26, 8.75, 49.04], [1.79, 8.75, 47.06], [0.32, 6.76, 47.06], [4.77, 6.78, 45.09], [3.28, 8.77, 45.09], [1.79, 8.75, 43.13], [0.32, 6.76, 43.13], [4.77, 6.78, 41.16], [3.28, 8.77, 41.16], [1.79, 8.75, 39.19], [0.32, 6.76, 39.19], [4.77, 6.78, 37.23], [3.28, 8.77, 37.23], [1.81, 8.78, 35.24], [0.31, 6.79, 35.28], [4.78, 6.77, 33.31], [3.33, 8.75, 33.25], [1.52, 8.69, 31.61], [0.07, 6.78, 31.22]], "largest_force_eV_per_A": 0.035}, "notes_on_the_results": {"known_limit": "Our DFT code often warns that a k-mesh, which is shifted off Γ, lacks the crystal's symmetry. For 107 bulk crystals with that warning, the HSE06 gaps were within 0.1 eV of VASP's. Its effect on the slabs is untested. ", "warnings": ["Cu₂ZnSiTe₄'s bare levels, and so the dipole, are those of its partly filled plane, and may be far from a real surface's. So may the line-up, where the crystals hardly bond.", "Alone, the slab of Cu₂ZnSiTe₄ has rearranged, moving an atom of Cu by 1.2 Å, much as in the joined cell. Its bare levels are that slab's, and the work is measured against it."]}, "run_times": ["structure search with the learned potential PET-MAD and D3 (136 atoms): 302 s on 16 vCPUs (AMD EPYC).", "r²SCAN+rVV10 potentials and edges of a bulk crystal in our DFT code, 2 runs (4 to 8 atoms): 7 to 8 s each on 16 vCPUs (AMD EPYC, Intel Xeon).", "HSE06 band edges of a bulk crystal in our DFT code, 2 runs (4 to 8 atoms): 9 to 17 s each on 16 vCPUs (AMD EPYC).", "r²SCAN+rVV10 relaxation of a slab in our DFT code, 5 runs (64 to 136 atoms): 57 to 555 s each on 16 vCPUs (Intel Xeon).", "r²SCAN+rVV10 single point of a slab in our DFT code, 5 runs (64 to 136 atoms): 36 to 330 s each on 16 vCPUs (AMD EPYC, Intel Xeon)."]}